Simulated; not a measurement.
{"series": "Local modes of Mg_Si–Ti_Si in 4H-SiC, by charge", "what_changes": "the charge", "about": "These values are gathered from the members' own records, and the series may have further members that aren't given here. A pair of members is compared in the methods that have both. The methods disagree on it if two put it in opposite orders, each by more than any stated margin, and it's otherwise too close to tell if one is within that margin. Signs are counted likewise. A percentage is null where the mean size is within the margin. Agreement between methods doesn't show that they're right.", "quantities": [{"quantity": "the harmonic wavenumber of the highest local vibrational mode of the defect's light atoms and their neighbours, in cm⁻¹", "methods_and_checks": ["Plane-wave PAW DFT in VASP, by finite displacements, in cells of 64 to 224 sites. Each method relaxes the defect itself, on one fixed lattice. A mode counts as local only outside the host's phonon bands, so a defect with none may still vibrate faster than one whose mode lies in a gap between them. Another method's value is for the mode that is highest in r²SCAN, though it may not be that method's own highest. It's r²SCAN's value times their ratio, which may be from a smaller cell or fewer k-points. A small v is a vacancy. For modes of heavier atoms, r²SCAN passed a check against 45 measured lines in semiconductors, with none in an oxide. It found no mode for one. Its harmonic values of the rest were 2.0% off on average and 9% at worst, and its changes between defects in one host were 8% off, with the right sign in 269 of the 270 that were over 3%. HSE06 was about 2% off, and PBEsol and RPBE 3 to 4% too low."], "members": [{"member": "-2", "note": "In r²SCAN it lies 1% above the host's phonon bands, but so near them that the longest longitudinal optical waves, which the cell lacks, may reach it. It's mostly a motion of the atoms about the light ones.", "r²SCAN": 970.0, "HSE06": 975.0, "PBEsol": 952.0, "RPBE": 958.0}, {"member": "-1", "note": "In r²SCAN it lies in the gap between the host's phonon bands, from 627 to 740 cm⁻¹. It's mostly a motion of the atoms about the light ones.", "r²SCAN": 705.0, "HSE06": 707.0, "PBEsol": 687.0, "RPBE": 693.0}, {"member": "0", "note": "In r²SCAN it lies in the gap between the host's phonon bands, from 627 to 740 cm⁻¹. It's mostly a motion of the atoms about the light ones. Its spin is undecided.", "r²SCAN": 688.0, "HSE06": 688.0, "PBEsol": 665.0, "RPBE": 672.0}], "agreement": {"margin": 10.0, "all methods": {"on_each_member's_sign": {"agree": 3, "disagree": 0}, "on_each_pair's_order": {"agree": 3, "disagree": 0}}, "HSE06 against r²SCAN": {"on_each_member's_sign": {"agree": 3, "disagree": 0}, "on_each_pair's_order": {"agree": 3, "disagree": 0}, "mean_difference": 2.33, "mean_absolute_difference_as_percent_of_the_mean_size": 0.3, "mean_absolute_difference_in_changes_between_members_as_percent_of_their_mean_size": 1.8}, "PBEsol against r²SCAN": {"on_each_member's_sign": {"agree": 3, "disagree": 0}, "on_each_pair's_order": {"agree": 3, "disagree": 0}, "mean_difference": -19.7, "mean_absolute_difference_as_percent_of_the_mean_size": 2.5, "mean_absolute_difference_in_changes_between_members_as_percent_of_their_mean_size": 1.8}, "RPBE against r²SCAN": {"on_each_member's_sign": {"agree": 3, "disagree": 0}, "on_each_pair's_order": {"agree": 3, "disagree": 0}, "mean_difference": -13.3, "mean_absolute_difference_as_percent_of_the_mean_size": 1.7, "mean_absolute_difference_in_changes_between_members_as_percent_of_their_mean_size": 1.4}}}]}